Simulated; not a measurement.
{"formula": "Ra3Tc2O9", "space_group": "R-3m", "property": "magnetic ground state among collinear orders", "method": {"name": "r²SCAN", "program": "dft", "known_error": "On oxides and halides that come out as metals without a U in our tests, it told rightly whether a magnet has a net moment or is an antiferromagnet in 25 of 44, and gave moments to 32 of 38 that have no magnetic order."}, "notes": ["The moments are spins alone, and a site's is that within a sphere whose radius is about 0.4 of its atom's shortest bond. That holds only a third to three quarters of a 4d or 5d ion's spin.", "A label such as O2 counts that element's sites, in the structure's order.", "The values with spin–orbit coupling rest on a further run, with no atom moved and the spins started along c. All the others leave it out.", "The polarisation is averaged over about 0.1 eV.", "Nearly all the compounds of Ra from which the hull is built are copies of like elements' compounds, so a missing competing phase is likelier than usual.", "Without a U, r²SCAN can turn an insulating oxide or halide with moments into a metal.", "r²SCAN can give a metal moments that are too large, or that the real one lacks, and can choose the wrong order."], "caution": "Some of these results are doubtful; see the notes after them.", "values": {"magnetic_order": "ferromagnetic", "kind_of_order_is_decided_in_this_method": true, "net_moment_μB_per_formula_unit": 2.0, "magnetisation_T": 0.11, "site_moments_μB": {"Tc": 0.48, "O2": 0.05}, "spin_polarisation_at_fermi_level_percent": 100, "whole_band_gap_of_the_insulating_spin_eV": 2.02, "with_spin_orbit": {"sizes_of_spin_moments_μB": {"Tc": 0.48}, "net_spin_moment_μB_per_formula_unit": 1.98}, "without_it_on_the_same_k_points": {"sizes_of_spin_moments_μB": {"Tc": 0.49}, "net_spin_moment_μB_per_formula_unit": 2.0}, "list_of_orders": [{"order": "parallel spins", "energy_meV_per_magnetic_atom": 0}, {"order": "spins opposed in none of the Tc–Tc pairs at 4.17 Å and all at 4.56 Å", "energy_meV_per_magnetic_atom": 9.4}, {"order": "spins opposed in 1/6 of the Tc–Tc pairs at 4.17 Å and half at 4.56 Å", "energy_meV_per_magnetic_atom": 12.8}, {"order": "spins opposed in 1/3 of the Tc–Tc pairs at 4.17 Å and none at 4.56 Å", "energy_meV_per_magnetic_atom": 25}, {"order": "spins opposed in all of the Tc–Tc pairs at 4.17 Å and none at 4.56 Å (0.4 μB on Tc)", "energy_meV_per_magnetic_atom": 44}]}, "structure": {"cell": {"a": 5.81, "c": 21.132}, "sites": [["Ra", "3a", 0, 0, 0], ["Ra", "6c", 0, 0, 0.2148], ["Tc", "6c", 0, 0, 0.392], ["O", "9e", 0.5, 0, 0], ["O", "18h", 0.1543, 0.8457, 0.5637]], "relaxed_in": "r²SCAN", "starting_structure": "a guess, made by putting other elements into another crystal's structure, with its cell estimated from like compounds, by learned potentials and a fit to DFT's volumes"}, "ground_state": {"method": "r²SCAN", "program": "dft", "energy_above_hull_meV_per_atom": 0}, "notes_on_the_results": {"notes": ["By their coarse meshes of k-points, the list's energies can be several meV off.", "The pairs that O bridges at over 140° are Tc–O–Tc at 4.17 Å (180°).", "This is the lowest state found from 14 collinear starts. The list's distances and energies, per Tc, are from rougher runs with fewer k-points, on the structure relaxed from parallel spins. With the two compared states relaxed and with the full k-points, the best other state lies 9.9 meV per Tc higher. The list leaves out further states, from +35 up.", "The Tc ions lie on a symmetry axis and, by a rough count from the net moment, may have their d level partly filled. Uniform strains that split it led to no clearly lower state, but no run started from a Jahn–Teller distortion that alternates from ion to ion. So r²SCAN could have missed a gap that needs such a distortion, or an order of the orbitals or charges.", "It is a half-metal, with its gap in the minority spin."]}}